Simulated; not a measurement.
{"formula": "Ba3AgPdO6", "space_group": "R-3c", "property": "band gap", "method": {"name": "HSE06, without phonons or spin–orbit coupling", "program": "The DFT code, with its own PAW data", "known_error": "We have no test on such magnets, and in our tests on 44 magnetic insulators of 3d metals HSE06 missed the measured gap by 0.7 eV on average."}, "notes": ["The remaining notes are on the crystal's structure and ground state.", "Without a U, r²SCAN can turn an insulating oxide or halide with moments into a metal.", "r²SCAN can give a metal moments that are too large, or that the real one lacks, and can choose the wrong order."], "caution": "The crystal's structure or ground state is in some doubt; see the notes after the results.", "structure": {"cell": {"a": 10.071, "c": 12.023}, "sites": [["Ag", "6a", 0, 0, 0.25], ["Ba", "18e", 0.3585, 0, 0.25], ["Pd", "6b", 0, 0, 0], ["O", "36f", 0.0156, 0.1673, 0.3984]], "relaxed_in": "r²SCAN", "starting_structure": "a guess, made by putting other elements into another crystal's structure, and relaxing or resizing it with learned potentials"}, "values": {"band_gap_eV": 0.65, "gap_type": null, "least_direct_gap_eV": null, "sizes_of_the_largest_moments_within_atomic_spheres_μB": {"Ag": 0.33, "O": 0.23}}, "ground_state": {"method": "r²SCAN", "program": "dft", "energy_above_hull_meV_per_atom": 13, "band_gap_eV": 0.0, "magnetic_order": "ferromagnetic", "kind_of_order_is_decided_in_this_method": false}, "notes_on_the_results": {"notes": ["By itself the majority spin has a gap of 3.28 eV, and the minority spin one of 0.65.", "The band edges were sought over the whole zone, but the least direct gap wasn't.", "HSE06's state is the lowest that the DFT code found in a search among other orbitals, spin states and valences, in the ground state's cell and magnetic order.", "It lies 10 meV per atom below the state that HSE06 reaches without a search, which has no gap.", "Atoms of O whose moments are alike in size in r²SCAN, at about 0.11 μB, have from 0.01 to 0.23 μB in it.", "Its electrons have less symmetry than the structure, which wasn't relaxed in that state.", "A distortion would probably widen the gap.", "The search can miss a lower state, and doesn't try orders of the charges or orbitals that need a larger cell.", "The gap is from a k-mesh of 54 points, and changes by under 1% on one of 128.", "The structure was relaxed as a metal's, since r²SCAN leaves it no gap.", "The remaining notes are on the crystal's structure and ground state.", "The magnetic order is undecided, since the lowest states are too close to rank with confidence.", "The Ag ions lie on a symmetry axis and, by a rough count from the net moment, may have their d level partly filled. Uniform strains that split it led to no clearly lower state, but no run started from a Jahn–Teller distortion that alternates from ion to ion. So r²SCAN could have missed a gap that needs such a distortion, or an order of the orbitals or charges.", "The ground state's Fermi level lies about 0.3 eV below a gap of about 1.5 eV, with 2 holes between them for every 22 atoms."]}, "run_times": {"this_property": ["HSE06 single point (22 atoms, 54 k-points, spin-polarised): 80 s on 16 vCPUs (Intel Xeon).", "HSE06 search for a lower state of the electrons (22 atoms, 54 k-points, spin-polarised): 31 min on 16 vCPUs (Intel Xeon).", "HSE06 single point with a search for the band edges (22 atoms, 54 k-points, spin-polarised): 2.2 min on 16 vCPUs (Intel Xeon).", "HSE06 single point with a search for the band edges, on a denser k-mesh (22 atoms, 128 k-points, spin-polarised): 7.6 min on 16 vCPUs (Intel Xeon).", "Together these used 11 vCPU-hours."]}}